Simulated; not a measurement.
{"formula": "Ba2CrN3", "space_group": "Cmcm", "property": "Bader charges", "method": {"name": "r²SCAN, with Bader's analysis of the density", "program": "our DFT code", "known_error": "In our tests on over 100 crystals, our DFT code's and VASP's mean charges of an element differed by 0.01 e in the median, and by about 0.3 e at most, in perchlorates, where our DFT code's match a calculation with all the electrons."}, "notes": ["A Bader charge is not an oxidation state: in a salt it's usually smaller, and in an alloy it also counts how the atoms share the space.", "Our own script averages the atoms' charges, and gives any maximum of the density on a bond between two like atoms of a non-metal or metalloid to those atoms.", "Electrons between the atoms, as in an electride, count as an atom's unless the density has a maximum there."], "caution": "The crystal's structure or ground state is in some doubt; see the notes after the results.", "structure": {"cell": {"a": 12.16, "b": 6.368, "c": 5.757}, "sites": [["Ba", "8g", 0.1463, 0.261, 0.25], ["Cr", "4c", 0, 0.822, 0.25], ["N", "4a", 0, 0, 0], ["N", "8g", 0.1237, 0.6878, 0.25]], "relaxed_in": "r²SCAN", "starting_structure": "a guess, made by putting other elements into another crystal's structure, and relaxing or resizing it with learned potentials"}, "values": {"mean_charges_e": {"Ba": 1.4, "Cr": 1.68, "N": -1.49}, "mean_basin_volumes_Å3": {"Ba": 25.9, "Cr": 8.3, "N": 17.1}}, "ground_state": {"method": "r²SCAN", "program": "our DFT code", "energy_above_hull_meV_per_atom": 97, "magnetic_order": "antiferromagnetic"}, "notes_on_the_results": {"notes": ["The remaining notes are on the crystal's structure and ground state.", "The crystal lies 97 meV per atom above another structure of this formula, one built by analogy with a form of Sr₂CrN₃, in space group P-1.", "DFT often gives a metal weak moments that the real one lacks, so this one's may not be real.", "Without a U, r²SCAN may turn an insulating nitride with moments into a metal: in our tests HSE06 opened a gap of over 0.3 eV in 12 of 40 such metals."]}, "run_times": {"this_property": ["Our DFT code, r²SCAN single point with Bader charges (12 atoms, 420 k-points, spin-polarised): 32 s on 16 vCPUs (AMD EPYC)."]}}